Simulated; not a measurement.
{"formula": "Sr5Al2Si7", "space_group": "C2/m", "property": "plasma frequency and Fermi velocity", "method": {"name": "r²SCAN", "program": "The DFT code and BoltzTraP2 26.3.1", "known_error": "In our tests on 28 metals, its plasma frequencies missed the measured ones by 13% in the median and were mostly too high, most of all in the magnets Fe and FeSn, at 1.7 and 2.6 times the measured."}, "notes": ["BoltzTraP2 interpolated the bands from 689 irreducible k-points. The sums over the Fermi surface are at 300 K, without spin–orbit coupling. The plasma frequency is Drude's, unscreened. All electrons are taken to have one mean free path λ, which isn't calculated. Correlations that make electrons heavier are left out."], "values": {"plasma_frequency_eV": 1.48, "rms_fermi_velocity_1e5_m_per_s": 2.59, "resistivity_times_mean_free_path_1e-16_ohm_m2": 63.2, "lowest_plasma_frequency_eV": 1.22, "highest_plasma_frequency_eV": 1.69, "resistivity_times_mean_free_path_along_best_axis_1e-16_ohm_m2": 53.3, "resistivity_times_mean_free_path_along_worst_axis_1e-16_ohm_m2": 87.4}, "structure": {"cell": {"a": 8.232, "b": 9.822, "c": 17.792, "beta": 103.37}, "sites": [["Sr", "4g", 0, 0.2082, 0], ["Sr", "4h", 0, 0.252, 0.5], ["Sr", "4i", 0.2532, 0, 0.8573], ["Sr", "8j", 0.1548, 0.2228, 0.2858], ["Al", "4i", 0.2751, 0, 0.5714], ["Al", "4i", 0.4323, 0, 0.2346], ["Si", "4i", 0.0821, 0, 0.656], ["Si", "4i", 0.1464, 0, 0.1415], ["Si", "4i", 0.1972, 0, 0.4302], ["Si", "4i", 0.3216, 0, 0.0472], ["Si", "4i", 0.4298, 0, 0.3701], ["Si", "8j", 0.1486, 0.3129, 0.8606]], "relaxed_in": "r²SCAN", "starting_structure": "a guess, made by putting other elements into a known structure and scaling its cell"}, "ground_state": {"method": "r²SCAN", "program": "dft", "energy_above_hull_meV_per_atom": 22, "magnetic_order": "none"}, "notes_on_the_results": {"notes": ["The plasma frequency is 1.69 eV at 4° from a, 1.48 along b and 1.22 at 4° from the normal to the ab plane, with a root mean square of 1.48. On their own k-mesh, these sums have 0.31 states per eV and atom at the Fermi level.", "The resistivity times λ is 53.3 × 10⁻¹⁶ Ω m² at 7° from a, 57.9 along b and 87.4 at 7° from the normal to the ab plane, with a harmonic mean of 63.2."]}, "run_times": {"this_property": ["r²SCAN single point with band energies, 7 runs (28 atoms, 75 k-points): from 21 s (bands at 39 k-points) to 1.8 min (bands at 320 k-points) on 16 vCPUs, summing to 6.5 min.", "BoltzTraP2, band interpolation and Boltzmann transport, 4 runs (28 atoms, 6 bands): from 2 s (39 irreducible k-points) to 3 s (689 irreducible k-points) on 4 vCPUs (AMD EPYC), summing to 10 s.", "Together these used 1.7 vCPU-hours."]}}